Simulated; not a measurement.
{"material": "amorphous Al₄₅Si₄₄Sc₁₁ oxynitride with 30% N", "family": "silicate, aluminate and oxynitride glasses", "design": {"Al": 45, "Mg": 0, "Sr": 0, "La": 0, "Y": 0, "Sc": 11, "Ta": 0, "Ti": 0, "nitrogen": 30}, "nominal_atomic_percent": {"Al": 18.03, "Si": 17.63, "Sc": 4.41, "O": 41.95, "N": 17.98}, "method": "One small cell of this glass, which a learned potential quenched from the melt. r²SCAN in the DFT code relaxed the atoms without spin, in a cell whose volume the potential had set, and HSE06 was run on the result. A gap lies between a cell's highest filled and lowest empty levels at Γ, so tail and defect states count. The formation energy is from the elements' crystals and O₂ and N₂ molecules, with no correction. The quench is many orders of magnitude faster than any real melt's, and the glass has no hydrogen or pores, so a deposited film may be denser or lighter. This composition may crystallise, unmix or lose nitrogen when it is really melted.", "check_against_measurements": "None of these values has been checked against measurements.", "atoms_in_the_cell": {"Al": 15, "N": 15, "O": 34, "Sc": 4, "Si": 14}, "shows_crystalline_order": false, "formation_energy_ev_per_atom": -2.481, "r2scan_gap_ev": 3.46, "hse06_gap_ev": 4.474, "relaxation": {"converged": true, "steps": 7, "energy_change_ev": -0.118, "largest_force_left_ev_per_angstrom": 0.06}, "structure_from_the_learned_potential": {"cubic_cell_side_angstrom": 9.939, "positions_angstrom": {"Al": [[2.801, 7.568, 5.543], [8.928, 2.408, 6.115], [6.553, 0.268, 7.297], [2.677, 5.798, 3.127], [0.014, 6.845, 4.509], [4.125, 7.311, 0.849], [1.81, 2.044, 5.994], [1.604, 2.357, 8.713], [4.575, 2.817, 7.559], [3.543, 4.433, 9.583], [6.511, 1.251, 9.661], [6.603, 2.763, 5.198], [4.827, 5.191, 5.589], [8.031, 4.359, 3.352], [6.072, 5.34, 9.397]], "N": [[3.215, 8.041, 9.309], [1.721, 7.623, 6.991], [1.855, 4.369, 2.259], [4.124, 6.627, 6.661], [3.096, 2.729, 9.915], [0.862, 8.757, 0.947], [7.06, 9.61, 8.959], [6.583, 2.813, 3.402], [1.183, 1.397, 2.475], [9.251, 6.462, 6.183], [6.299, 6.967, 8.578], [5.866, 8.831, 6.292], [0.277, 3.501, 9.763], [5.484, 1.601, 1.197], [8.151, 3.935, 5.217]], "O": [[6.643, 5.268, 2.636], [2.517, 5.498, 8.7], [5.014, 4.246, 8.5], [5.775, 7.938, 1.036], [7.796, 0.66, 2.088], [5.165, 3.475, 5.965], [5.676, 0.396, 3.848], [2.889, 2.532, 7.285], [8.837, 6.113, 3.421], [9.435, 9.096, 6.583], [8.327, 4.256, 7.686], [0.233, 8.635, 4.107], [5.479, 1.48, 8.158], [9.631, 7.443, 8.717], [1.974, 3.071, 4.627], [4.634, 5.473, 0.695], [6.526, 5.893, 6.16], [1.704, 0.359, 5.489], [7.302, 1.622, 6.372], [0.201, 6.043, 0.958], [9.198, 3.691, 2.18], [6.037, 7.715, 3.921], [1.575, 0.581, 8.947], [7.992, 2.211, 9.541], [3.166, 0.121, 1.094], [3.602, 2.401, 2.634], [7.544, 4.713, 0.089], [4.154, 5.14, 3.959], [0.433, 2.404, 7.114], [1.779, 6.531, 4.46], [3.662, 8.737, 4.558], [3.061, 7.252, 2.212], [9.312, 1.218, 4.869], [8.172, 7.746, 0.749]], "Sc": [[1.851, 9.344, 2.747], [9.404, 1.641, 1.44], [7.236, 7.118, 2.563], [5.141, 4.028, 2.498]], "Si": [[9.792, 7.526, 0.387], [6.835, 8.17, 9.693], [0.46, 4.471, 1.275], [1.995, 2.783, 3.039], [3.775, 1.689, 1.101], [0.047, 7.644, 7.171], [8.562, 3.713, 9.237], [8.139, 5.219, 6.337], [5.304, 8.939, 4.636], [5.763, 7.263, 6.991], [6.409, 1.294, 2.651], [2.14, 9.316, 9.85], [0.161, 9.827, 5.272], [2.856, 6.937, 8.037]]}}, "structure_relaxed_by_dft": {"cubic_cell_side_angstrom": 9.939, "positions_angstrom": {"Al": [[2.807, 7.576, 5.537], [8.923, 2.383, 6.111], [6.553, 0.258, 7.321], [2.682, 5.793, 3.123], [0.023, 6.836, 4.494], [4.137, 7.316, 0.855], [1.803, 2.031, 5.982], [1.601, 2.354, 8.702], [4.558, 2.803, 7.596], [3.549, 4.446, 9.604], [6.5, 1.27, 9.67], [6.596, 2.792, 5.229], [4.814, 5.189, 5.615], [8.048, 4.357, 3.353], [6.076, 5.347, 9.378]], "N": [[3.233, 8.045, 9.306], [1.73, 7.637, 6.992], [1.85, 4.365, 2.254], [4.126, 6.631, 6.674], [3.114, 2.725, 9.885], [0.871, 8.76, 0.916], [7.083, 9.631, 8.988], [6.574, 2.794, 3.428], [1.122, 1.43, 2.464], [9.257, 6.474, 6.173], [6.323, 6.982, 8.579], [5.89, 8.826, 6.295], [0.262, 3.49, 9.772], [5.48, 1.656, 1.208], [8.157, 3.932, 5.222]], "O": [[6.645, 5.236, 2.641], [2.534, 5.502, 8.704], [5.016, 4.235, 8.515], [5.797, 7.948, 1.049], [7.795, 0.706, 2.057], [5.15, 3.473, 5.996], [5.702, 0.345, 3.824], [2.876, 2.524, 7.272], [8.849, 6.09, 3.412], [9.453, 9.104, 6.601], [8.318, 4.298, 7.701], [0.218, 8.626, 4.107], [5.457, 1.453, 8.17], [9.636, 7.422, 8.717], [1.926, 3.067, 4.62], [4.655, 5.482, 0.686], [6.515, 5.888, 6.17], [1.693, 0.353, 5.451], [7.282, 1.633, 6.39], [0.222, 6.046, 0.95], [9.192, 3.678, 2.168], [6.078, 7.679, 3.94], [1.582, 0.58, 8.932], [7.961, 2.255, 9.519], [3.166, 0.134, 1.096], [3.569, 2.379, 2.643], [7.546, 4.749, 0.104], [4.157, 5.116, 3.968], [0.423, 2.372, 7.105], [1.79, 6.521, 4.462], [3.705, 8.711, 4.561], [3.082, 7.227, 2.209], [9.278, 1.197, 4.87], [8.185, 7.738, 0.765]], "Sc": [[1.769, 9.424, 2.713], [9.394, 1.662, 1.35], [7.221, 7.084, 2.557], [5.161, 3.98, 2.51]], "Si": [[9.795, 7.518, 0.381], [6.857, 8.182, 9.707], [0.46, 4.47, 1.273], [1.976, 2.785, 3.037], [3.77, 1.706, 1.103], [0.054, 7.651, 7.175], [8.547, 3.748, 9.242], [8.146, 5.228, 6.339], [5.334, 8.908, 4.634], [5.769, 7.269, 6.999], [6.409, 1.288, 2.655], [2.167, 9.329, 9.835], [0.147, 9.822, 5.272], [2.855, 6.943, 8.04]]}}, "run_times": ["a learned potential's quench at 7 K/ps in LAMMPS, 4 melts to a run, 4 runs (399 to 402 atoms): 4,499 to 4,594 s each on 4 vCPUs (AMD EPYC).", "a learned potential's quench of 6 small cells in LAMMPS (80 atoms): 318 s on 4 vCPUs (AMD EPYC).", "r²SCAN relaxation, 6 runs (80 to 82 atoms): 16 to 58 s each on 16 vCPUs (AMD EPYC, Intel Xeon).", "r²SCAN single point, 6 runs (80 to 82 atoms): 9 to 18 s each on 16 vCPUs (AMD EPYC, Intel Xeon).", "HSE06 single point, 6 runs (80 to 82 atoms): 13 to 27 s each on 16 vCPUs (AMD EPYC, Intel Xeon)."]}